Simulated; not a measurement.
{"film": "amorphous In–Ga–Zn oxide (In:Ga:Zn = 1:1:2)", "defect": "one added F", "series": "Added F atoms in amorphous In–Ga–Zn oxide (In:Ga:Zn = 1:1:2), from site to site", "method": "Plane-wave PAW DFT in our DFT code, at the one k-point (¼, ¼, ¼) and at the film's own fixed lattice. r²SCAN found the structures, with the middle of a smooth cutoff at 330 eV in the searches and then at 540 eV. HSE06, DD-PBE0 and HISS are single points at those structures, at 510 eV. DD-PBE0 has 1/ε∞ = 0.28 of exact exchange, by the film's calculated ε∞, and HISS is a double range-separated hybrid. An even number of electrons was relaxed without spin, and then tested for a lower magnetic state in r²SCAN, but not in the hybrids. \"HSE06, relaxed\" is no single point, but has each structure converged again in HSE06. At each charge DFT relaxed starting structures about the site. Where a first round of those gave a form of the wanted sort, with an even number of electrons, a learned potential proposed more. The lowest form of that sort was taken, which needn't be the lowest in the cell. Where hops were searched, it then settled, step by step, into any lower minimum that it reaches with its charge kept, either over less than 0.2 eV or, if that minimum is no hop away, by a way no higher than its lowest hop. The film wasn't annealed about it. Only the ion F⁻ was searched, between the film's atoms or in the place of an O that it pushes out. The first starts lay within about 3.5 Å of the chosen O, and were followed wherever they relaxed to. A hop moves the defect by over 1.5 Å, or changes which anions are bonded to each other. It keeps its charge all the way, and in r²SCAN has a barrier back of at least 0.15 eV. Ways on which the charge leaves for a band weren't aimed at, and don't count. A move of under 2.5 Å counts only if the ion both loses a metal and gains one. Changing places with an O was hardly searched. A hop may only cross the void that it's in, and leaving that can take several times as much, so the lowest doesn't show how mobile it is. A hop's barrier is r²SCAN's highest saddle over the start, with no zero-point energy or correction for images. Where it has several, those within 0.1 eV of that one were tested too, and some lower ones, as where its prefactor is large. Its rate adds the waiting time over any of them that lengthens the wait by a quarter or more in some method. An untested one may still be the slowest. A rate is along that one way, and counts no time in any minimum but the start. A hop's end may fall further. A single hop may be undone, so these aren't the activation energies of diffusion. Climbing-image nudged elastic bands (NEBs) ran towards the likeliest neighbouring minima. A saddle was sought at each hump, and any that converged was relaxed down both sides, until saddles, or NEBs with no hump, joined the two ends, or a few rounds had run. The lowest hops found are given, with each sort of end in turn. Rates are from harmonic transition-state theory with quantum modes and no thermal expansion, times Skodje and Truhlar's tunnelling factor for a parabolic barrier. A prefactor is one saddle's rate divided by exp(−barrier/kT), so it includes the zero-point energy, which the barrier leaves out. Every method's rate has r²SCAN's prefactor, in which any other mode within 15 cm⁻¹ of zero counts as 15. The modes are the whole cell's, at the lower cutoff. Structures and charges are r²SCAN's. A way that was still unjoined after a few rounds of NEBs was dropped, unless those put it under every joined hop, in which case more were run. In, Ga and Zn count as bonded to O, F or N within 2.65, 2.35 and 2.5 Å, and to Cl within 0.35 more. Two anions are bonded within 2.1 Å, or 2.3 with Cl. A metal's count of O leaves out an added O₂. Its bond to O is broken or made if it passes that length by 0.15 Å on both sides.", "film's_making": "The film is modelled by 8 cubic, periodic and stoichiometric cells of 162 atoms, with no surface and no hydrogen of their own. A learned potential cooled each from a melt, at 30 K/ps from 1,900 to 700 K, at no pressure. Most compositions were cooled more slowly, but those like this one then tend to crystallise. r²SCAN relaxed the cells to zero pressure, though a cube keeps a shear stress of about 1 GPa, and aged them: it put a vacancy (neutral, and +2) or a proton at each O, or a hydride beside each metal atom, relaxed, undid that and relaxed again, and kept any form that was over 0.04 eV lower with no O–O or metal–metal bond. A wider search can still find lower ones. A sputtered or ALD film isn't made so, and its structure may differ.", "known_errors": "At 14 sites of seven such defects in two compositions, r²SCAN's search was repeated with about twice the starts and paths. Two, of F and Cl in an O's place, found lower starts and hadn't ended. Of the others' 14 lowest barriers, eight stayed within 0.05 eV, and six fell, by 3 to 23%, so a lower hop is often missed. Converged again in cells four times as large, in r²SCAN at the lower cutoff, 13 barriers moved by 0.06 eV (root mean square; 4% of their mean), and one of them by about 20%. Another, which moves 26 atoms, didn't converge there. At the same structures, 94 r²SCAN barriers, none of them O₂'s, differed in VASP by 0.05 eV (root mean square; 4% of their mean), and the oxide ion's by 9%. Against the RPA at the same structures, 131 barriers of F, Cl, N₂ and the oxide ion differed by 8% in r²SCAN, 4% in HSE06, 5% in DD-PBE0 and 14% in HISS (root mean squares, over their mean of 1.3 eV). These defects' prefactors weren't tested, and nor was the harmonic approximation.", "lab_check": "We know of no measured barrier or rate that is surely this defect's, so these values are unchecked.", "cell": {"atoms": "In18 Ga18 Zn36 O90", "side_Å": 12.91, "film's_density_g/cm³": 5.67}, "site": "cell 7, site 108, an O that was chosen at random, apart from its cell's others", "charges": [{"charge": "−1", "start": {"it_is": "a fluoride ion", "its_anions": [{"atom": "F", "its_metals_(and_how_many_O_each_has)": "In at 2.14 Å (5 O), In at 2.17 Å (5 O)", "Bader_charge_e": -0.79}]}, "search": "21 relaxations at neighbouring places, 29 NEBs and 28 saddles, some of which may be the same", "hops": [{"hop": "F moves to another place", "its_move_Å": 4.15, "its_metals": {"kept": "In", "lost": "In", "gained": "Ga"}, "saddles_on_the_way": 3, "film's_change": {"furthest_move": "F by 4.15 Å", "move_over_0.5_Å": "1 F, 2 Zn, 1 In and 5 O", "bonds_broken": "2 In–O and 1 Zn–O", "bonds_made": "1 In–O and 2 Zn–O"}, "saddle": {"its_unstable_mode_moves_most": "F", "its_anions": [{"atom": "F", "its_metals_(and_how_many_O_each_has)": "Ga at 2.02 Å (4 O), In at 2.08 Å (4 O)", "Bader_charge_e": -0.78}], "atoms_within_3.5_Å_of_the_moving_F_xyz": "F 0.00 0.00 0.00; Ga -1.39 -0.43 1.41; In 1.86 -0.26 0.89; O -2.40 0.40 0.08; O 0.29 -1.36 2.02; O -0.45 -1.05 -2.47; Zn -2.13 -0.47 -1.63; O 2.11 1.76 0.23; O 2.08 0.60 -2.33; Ga 1.74 2.26 -1.51; O -1.32 0.66 3.02", "imaginary_wavenumber_cm⁻¹": 59}, "end": {"it_is": "a fluoride ion", "its_anions": [{"atom": "F", "its_metals_(and_how_many_O_each_has)": "Ga at 2.01 Å (4 O), In at 2.14 Å (4 O)", "Bader_charge_e": -0.79}]}, "end_over_the_start_eV": {"r²SCAN": 0.8, "HSE06": 0.8, "DD-PBE0": 0.81, "HISS": 0.91, "HSE06, relaxed": 0.78}, "barrier_eV": {"r²SCAN": 0.97, "HSE06": 0.89, "DD-PBE0": 0.88, "HISS": 0.85, "HSE06, relaxed": 0.88}, "barrier's_range_across_methods": {"eV": 0.11, "percent_of_their_mean": 13}, "zero-point_change_eV": 0.01, "rates": {"100 °C": {"prefactor_THz": 6.6, "log10_of_the_rate_per_second": {"r²SCAN": -0.2, "HSE06": 0.8, "DD-PBE0": 0.9, "HISS": 1.3, "HSE06, relaxed": 0.9}, "range_in_decades": 1.5}, "250 °C": {"prefactor_THz": 7.4, "log10_of_the_rate_per_second": {"r²SCAN": 3.6, "HSE06": 4.3, "DD-PBE0": 4.3, "HISS": 4.6, "HSE06, relaxed": 4.4}, "range_in_decades": 1.1}, "400 °C": {"prefactor_THz": 7.8, "log10_of_the_rate_per_second": {"r²SCAN": 5.7, "HSE06": 6.2, "DD-PBE0": 6.3, "HISS": 6.5, "HSE06, relaxed": 6.3}, "range_in_decades": 0.8}}, "notes": ["In HISS there is little or no barrier back, so the end wouldn't last."]}, {"hop": "F moves to another place", "its_move_Å": 4.03, "its_metals": {"kept": "none", "lost": "In2", "gained": "GaZn"}, "saddles_on_the_way": 3, "film's_change": {"furthest_move": "F by 4.03 Å", "move_over_0.5_Å": "1 F, 4 O and 2 Zn", "bonds_broken": "2 Zn–O", "bonds_made": "1 In–O, 1 Ga–O and 1 Zn–O"}, "saddle": {"its_unstable_mode_moves_most": "F", "its_anions": [{"atom": "F", "its_metals_(and_how_many_O_each_has)": "In at 2.07 Å (4 O), Zn at 2.09 Å (3 O), Ga at 2.26 Å (4 O)", "Bader_charge_e": -0.79}], "atoms_within_3.5_Å_of_the_moving_F_xyz": "F 0.00 0.00 0.00; In 2.07 0.03 0.07; Zn -1.91 -0.17 -0.83; Ga -1.15 -0.18 1.94; O -2.01 0.94 0.73; O 1.54 -1.23 -1.59; O 0.49 -1.07 2.29; O -1.65 -2.12 -1.19; O 2.18 2.05 0.53; In 0.39 -2.96 -1.43; Ga 1.56 0.07 -2.97; O 2.66 1.08 -1.87; O -2.48 -1.45 1.94", "imaginary_wavenumber_cm⁻¹": 75}, "end": {"it_is": "a fluoride ion", "its_anions": [{"atom": "F", "its_metals_(and_how_many_O_each_has)": "Ga at 1.90 Å (4 O), Zn at 1.95 Å (3 O)", "Bader_charge_e": -0.77}]}, "end_over_the_start_eV": {"r²SCAN": 0.32, "HSE06": 0.3, "DD-PBE0": 0.32, "HISS": 0.41, "HSE06, relaxed": 0.3}, "barrier_eV": {"r²SCAN": 1.41, "HSE06": 1.34, "DD-PBE0": 1.34, "HISS": 1.4, "HSE06, relaxed": 1.32}, "barrier's_range_across_methods": {"eV": 0.08, "percent_of_their_mean": 6}, "zero-point_change_eV": -0.01, "rates": {"100 °C": {"prefactor_THz": 41.0, "log10_of_the_rate_per_second": {"r²SCAN": -5.4, "HSE06": -4.5, "DD-PBE0": -4.5, "HISS": -5.3, "HSE06, relaxed": -4.3}, "range_in_decades": 1.1}, "250 °C": {"prefactor_THz": 42.0, "log10_of_the_rate_per_second": {"r²SCAN": 0.1, "HSE06": 0.7, "DD-PBE0": 0.7, "HISS": 0.1, "HSE06, relaxed": 0.9}, "range_in_decades": 0.8}, "400 °C": {"prefactor_THz": 42.0, "log10_of_the_rate_per_second": {"r²SCAN": 3.1, "HSE06": 3.6, "DD-PBE0": 3.6, "HISS": 3.1, "HSE06, relaxed": 3.7}, "range_in_decades": 0.6}}}], "barriers_of_the_other_hops_that_were_found,_in_r²SCAN_at_the_lower_cutoff_eV": [1.48, 1.95, 2.19, 2.51]}], "note_on_the_runs": "A run of rough relaxations has up to four, with the time of all and the steps of the longest.", "run_times": ["rough r²SCAN relaxations of a search, in our DFT code, 6 runs (163 atoms): 215 to 1,629 s each on 4 vCPUs (AMD EPYC, Intel Xeon).", "rough r²SCAN bands, with their saddles and descents, in our DFT code, 29 runs (163 atoms): 156 to 3,846 s each on 4 vCPUs (AMD EPYC, Intel Xeon).", "r²SCAN saddle search and single point, in our DFT code, 2 runs (163 atoms): 196 to 520 s each on 8 vCPUs (AMD EPYC, Intel Xeon).", "single points in HSE06, DD-PBE0, HISS, with the search for lower states, in our DFT code, 2 runs (163 atoms): 670 to 738 s each on 16 vCPUs (AMD EPYC).", "HSE06 saddle search and single point, in our DFT code (163 atoms): 33 s on one H100.", "r²SCAN relaxation and single point, in our DFT code, 2 runs (163 atoms): 156 to 424 s each on 8 vCPUs (AMD EPYC, Intel Xeon).", "single points in HSE06, DD-PBE0, HISS, with the search for lower states, in our DFT code, 2 runs (163 atoms): 44 to 58 s each on one H100.", "HSE06 relaxation and single point, in our DFT code, 2 runs (163 atoms): 23 to 32 s each on one H100.", "the whole cell's rough r²SCAN force constants, by finite differences, in our DFT code, 3 runs (163 atoms): 200 to 234 s each on one H100.", "HSE06 saddle search and single point, in our DFT code (163 atoms): 799 s on 16 vCPUs (AMD EPYC)."]}